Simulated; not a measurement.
{"formula": "Zr5AgGe3", "space_group": "P6_3/mcm", "property": "plasma frequency and Fermi velocity", "method": {"name": "r²SCAN", "program": "The DFT code and BoltzTraP2 26.3.1", "known_error": "In our tests on 28 metals, its plasma frequencies missed the measured ones by 13% in the median and were mostly too high, most of all in the magnets Fe and FeSn, at 1.7 and 2.6 times the measured."}, "notes": ["BoltzTraP2 interpolated the bands from 2304 irreducible k-points. The sums over the Fermi surface are at 300 K, without spin–orbit coupling. The plasma frequency is Drude's, unscreened. All electrons are taken to have one mean free path λ, which isn't calculated. Correlations that make electrons heavier are left out."], "values": {"plasma_frequency_eV": 2.32, "rms_fermi_velocity_1e5_m_per_s": 3.29, "resistivity_times_mean_free_path_1e-16_ohm_m2": 32.8, "lowest_plasma_frequency_eV": 1.4, "highest_plasma_frequency_eV": 3.49, "resistivity_times_mean_free_path_along_best_axis_1e-16_ohm_m2": 15.4, "resistivity_times_mean_free_path_along_worst_axis_1e-16_ohm_m2": 75.9}, "structure": {"cell": {"a": 8.361, "c": 5.723}, "sites": [["Zr", "4d", "1/3", "2/3", 0], ["Zr", "6g", 0.2955, 0, 0.25], ["Ag", "2b", 0, 0, 0], ["Ge", "6g", 0.6295, 0, 0.25]], "relaxed_in": "r²SCAN", "starting_structure": "a guess, made by putting other elements into another crystal's structure, and relaxing or resizing it with learned potentials"}, "ground_state": {"method": "r²SCAN", "program": "dft", "energy_above_hull_meV_per_atom": 100, "magnetic_order": "none"}, "notes_on_the_results": {"notes": ["The plasma frequency is 1.40 eV in the ab plane and 3.49 along c, with a root mean square of 2.32. On their own k-mesh, these sums have 0.37 states per eV and atom at the Fermi level.", "The resistivity times λ is 75.9 × 10⁻¹⁶ Ω m² in the ab plane and 15.4 along c, with a harmonic mean of 32.8."]}, "run_times": {"this_property": ["r²SCAN single point with band energies, 12 runs (18 atoms, 175 k-points): from 11 s (bands at 35 k-points) to 2.6 min (bands at 1,152 k-points) on 16 vCPUs, summing to 14 min.", "BoltzTraP2, band interpolation and Boltzmann transport, 6 runs (18 atoms, 9 bands): from 2 s (144 irreducible k-points) to 49 s (2,304 irreducible k-points) on 4 vCPUs (AMD EPYC), summing to 74 s.", "Together these used 3.7 vCPU-hours."]}}